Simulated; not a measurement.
{"series": "Wet etching by OH⁻ with N(CH₃)₄⁺, with 3 further water molecules: Si–NHSiH₃, with NH₂ or F on the centre", "what_changes": "the number of F groups on the centre", "about": "These values are gathered from the members' own records, and the series may have further members that aren't given here. A pair of members is compared in the methods that have both. The methods disagree on it if two put it in opposite orders, each by more than any stated margin, and it's otherwise too close to tell if one is within that margin. Signs are counted likewise. A percentage is null where the mean size is within the margin. Agreement between methods doesn't show that they're right.", "quantities": [{"quantity": "the free-energy barrier at 25 °C, in kJ/mol, as the largest rise from the separate reactants, their complex or an intermediate", "methods_and_checks": ["Each cluster is a free molecule, whose name gives the bond that breaks after a dash, or as atoms 1 and 2 of its SMILES, and one step's rate isn't a film's etch rate. The functionals' values are def2-TZVPD single points by PySCF 2.15.1, in SMD water unless another continuum is named, on B3LYP-D4's structures, which a learned potential proposed, and with B3LYP-D4's vibrations. Any CCSD(T) is Psi4 1.11's DLPNO, with MP2's correction to the basis limit and ωB97M-V's solvation. The separate reactants are the cluster alone, and the etchant with its waters, each at 1 mol/L but for water, which is pure. Every method's barrier is along the path whose top is the lowest found by ωB97M-V, though it may start from a minimum beside that path, and every method's highest free energy is on that same path, which needn't be the lowest by the other methods. These calculations missed their check against measurements. ωB97M-V's barriers are 13 kJ/mol (17%) off on average for molecules in water, and order 49 of 53 clearly different pairs rightly, but its differences are about as far off as the measured ones are large. Against films' etch rates it's 27 kJ/mol (30%) off for Si, Ge and their compounds, and 44 (54%) too low for metals' oxides. It orders only 24 of 35 clear pairs of films rightly, and wrongly makes nitride faster than silica in dilute HF, and Ge slower than Si in H₂O₂.", "Water's own path also runs in such a bath, so a barrier above water's doesn't mean that this etchant slows the step.", "The etchant's parts start together, and the cost of bringing them together from a dilute bath is left out."]}, {"quantity": "the path's highest free energy above the separate reactants at 25 °C, in kJ/mol", "methods_and_checks": ["Each cluster is a free molecule, whose name gives the bond that breaks after a dash, or as atoms 1 and 2 of its SMILES, and one step's rate isn't a film's etch rate. The functionals' values are def2-TZVPD single points by PySCF 2.15.1, in SMD water unless another continuum is named, on B3LYP-D4's structures, which a learned potential proposed, and with B3LYP-D4's vibrations. Any CCSD(T) is Psi4 1.11's DLPNO, with MP2's correction to the basis limit and ωB97M-V's solvation. The separate reactants are the cluster alone, and the etchant with its waters, each at 1 mol/L but for water, which is pure. Every method's barrier is along the path whose top is the lowest found by ωB97M-V, though it may start from a minimum beside that path, and every method's highest free energy is on that same path, which needn't be the lowest by the other methods. These calculations missed their check against measurements. ωB97M-V's barriers are 13 kJ/mol (17%) off on average for molecules in water, and order 49 of 53 clearly different pairs rightly, but its differences are about as far off as the measured ones are large. Against films' etch rates it's 27 kJ/mol (30%) off for Si, Ge and their compounds, and 44 (54%) too low for metals' oxides. It orders only 24 of 35 clear pairs of films rightly, and wrongly makes nitride faster than silica in dilute HF, and Ge slower than Si in H₂O₂.", "Water's own path also runs in such a bath, so a barrier above water's doesn't mean that this etchant slows the step.", "The etchant's parts start together, and the cost of bringing them together from a dilute bath is left out."], "members": [{"member": "Si(NH₂)₃–NHSiH₃", "ωB97M-V": 71.6, "PBE0-D3(BJ)": 71.4, "r²SCAN-D4": 69.3, "LC-ωPBE-D3(BJ)": 74.4, "ωB97M-V in C-PCM": 81.2}, {"member": "Si(NH₂)₂F–NHSiH₃", "ωB97M-V": 42.1, "PBE0-D3(BJ)": 46.0, "r²SCAN-D4": 41.6, "LC-ωPBE-D3(BJ)": 46.9, "ωB97M-V in C-PCM": 41.2}, {"member": "Si(NH₂)F₂–NHSiH₃", "ωB97M-V": 36.7, "PBE0-D3(BJ)": 39.9, "r²SCAN-D4": 36.0, "LC-ωPBE-D3(BJ)": 41.0}, {"member": "SiF₃–NHSiH₃", "ωB97M-V": 17.4, "PBE0-D3(BJ)": 19.1, "r²SCAN-D4": 14.9, "LC-ωPBE-D3(BJ)": 21.3, "ωB97M-V in C-PCM": 13.0}]}]}